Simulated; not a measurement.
{"property": "how strain changes a point defect's energies", "host": "polar Hf0.5Zr0.5O2 with its cations ordered", "formula": "HfZrO4", "defect": "Al on a site of Zr paired with N on a site of O", "symbol": "Al_Zr–N_O", "method": "Plane-wave PAW DFT, in a supercell of 144 sites with one k-point away from Γ, Gaussian smearing of 0.01 eV and no symmetry, at 0 K and without vibrations, dispersion or spin–orbit coupling. Each charge starts from its own lowest site, structure and spin, which a search of many sites, rebonded shapes and random moves had found in r²SCAN and HSE06, without strain and with an older build. HSE06 relaxed the atoms to 0.005 eV/Å without strain, and to 0.01 at each strain of the series. DD-r²SCAN and r²SCAN each moved the atoms again, without strain. Each method has its own lattice and elastic constants, and its cutoff's middle is 510 eV in HSE06, 570 eV in DD-r²SCAN and 570 eV in r²SCAN. DD-r²SCAN is a dielectric-dependent global hybrid on r²SCAN, whose 20.5% of exact exchange is the inverse of r²SCAN's optical permittivity. Each relaxed cell was searched for lower electronic states, with an open shell's net spin held. A strained one starts from the unstrained structure and magnetic order, so another form may come lower under strain. Dipoles come from the stress less the perfect supercell's, averaged over the defect's own symmetry. Charged formation energies have Kumagai and Oba's correction, with r²SCAN's static permittivity and its slope in the strain. Their dipoles take the band edge's own slope, in place of the program's estimated offset.", "known_error": "Against measurements, and as a share of their mean size, HSE06 missed the volumes of 12 dopants in Si, Ge, GaAs and diamond by 20% on average, the pressure shifts of 16 levels in Si, Ge, GaAs and InP by 19%, and the traceless dipoles of 6 defects in Si and diamond by 26%, with every clear sign right. Most of those levels' shifts are largely the band's own. No other host was checked, and so no oxide or nitride.", "definitions": "Strain and stress are positive in tension. The conventional cell's a lies along x and its b in the plane of x and y, and tensors are listed as xx, yy, zz, yz, xz and xy. The elastic dipole is minus the formation energy's slope in the strain, with the atoms' chemical potentials fixed. The relaxation volume is that energy's slope in the pressure, where 1 Å³ is 6.24 meV/GPa. It's the crystal's change of volume at a fixed number of sites. An atom's listed neighbours are only its nearest, and may leave out bonds that are over about a tenth longer. A charged defect's values depend on where its electrons go, and have the Fermi level tied to the valence band's top unless they name the conduction band. Where a strain splits either edge, dipoles and slopes take its mean, while the series takes the highest valence state and the lowest conduction one. Under biaxial strain the crystal is a film on the named plane with a free face, and under uniaxial stress a bar along the named direction with free sides, both by linear elasticity. The values hold only for the printed form and its copies under the host's symmetry. Any form on an unlike site or along an unlike bond wasn't strained, though it can lie close in energy and have slopes of the other sign.", "notes": ["By the search it can also take the charge -2 and +4, at which it wasn't strained.", "All the methods share a supercell and k-point that needn't have the host's symmetry. Where an unpaired electron has nearly equal orbitals to choose from, that can pick one or turn the dipole."], "host_crystal": {"space_group": "Pc", "a_b_c_Å": {"HSE06": [5.256, 5.046, 5.072], "DD-r²SCAN": [5.242, 5.034, 5.059], "r²SCAN": [5.265, 5.051, 5.078]}, "β_in_HSE06_degrees": 90.2, "volume_per_atom_Å3": {"HSE06": 11.21, "DD-r²SCAN": 11.13, "r²SCAN": 11.25}, "bulk_modulus_GPa": {"HSE06": 215, "DD-r²SCAN": 227, "r²SCAN": 214}, "elastic_constants_in_HSE06_GPa": {"C11": 370, "C12": 141, "C13": 105, "C22": 415, "C23": 132, "C25": 3, "C33": 406, "C35": 3, "C44": 95, "C46": -2, "C55": 88, "C66": 130}, "band_gap_eV": {"HSE06": 5.63, "DD-r²SCAN": 6.36, "r²SCAN": 4.47}, "gap_under_pressure_meV_per_GPa": {"HSE06": 10.9, "DD-r²SCAN": 13.5, "r²SCAN": 13.0}, "dipole_to_add_per_unit_charge_for_the_conduction_band_in_HSE06_eV": [-0.3, 3.6, 4.3, 0.0, 0.6, 0.0]}, "states": [{"charge": 3, "net_spin_μB": 1, "structure_in_HSE06": {"point_group_within_0.04_Å": "1", "in_words": "One Al lies between the sites, with 4 O at 1.79 to 1.90 Å and 1 N at 1.94 Å. One N lies between the sites, with 2 O at 1.32 to 1.34 Å and 1 Al at 1.94 Å. A site of Zr, which in the perfect crystal has 7 neighbours at a mean 2.16 Å, is empty, with 2 O at 1.97 to 1.99 Å and 4 O at 2.15 to 2.24 Å from its middle. A site of O, which in the perfect crystal has 3 neighbours at a mean 2.10 Å, is empty, with 1 Hf at 2.32 Å and 1 Zr at 2.35 Å from its middle. The host's other largest moves are O by 0.34 Å, O by 0.33 Å and O by 0.32 Å. The largest moments, in μB, are 0.51 on N, 0.23 on O and 0.13 on O.", "nearest_atoms_Å": ["Al 0.02 1.37 0.09", "N -0.61 -0.45 0.35", "O -1.70 -0.69 -0.34", "O -0.77 -0.73 1.65", "O 1.23 1.47 1.41", "O -1.20 1.78 -1.17", "O 1.42 1.40 -1.12", "O -1.30 1.83 1.37", "O 1.41 -3.32 -1.11", "Hf 0.14 -2.38 -2.56", "Zr 2.66 -2.33 0.25"]}, "Bader_charges_and_volumes_in_HSE06": "Al +2.57 e and 3.2 Å³; N +0.07 e and 10.3 Å³; the perfect host's Hf +2.78 e and 9.7 Å³; the perfect host's O -1.38 e and 11.9 Å³; the perfect host's Zr +2.74 e and 9.8 Å³", "elastic_dipole_eV": {"HSE06": [6.4, 1.4, 0.4, -1.8, 2.7, -0.5], "DD-r²SCAN": [5.7, 0.0, -0.8, -1.7, 3.0, -0.5], "r²SCAN": [5.7, 0.6, -0.6, -1.7, 2.9, -0.2]}, "relaxation_volume_Å3": {"HSE06": 2.2, "DD-r²SCAN": 1.2, "r²SCAN": 1.5}, "relaxation_volume_with_the_Fermi_level_at_the_conduction_band_Å3": {"HSE06": 7.4, "DD-r²SCAN": 7.7, "r²SCAN": 7.7}, "slopes_of_the_formation_energy": {"meV_per_%_of_biaxial_strain": {"(0 0 1)": {"HSE06": -75, "DD-r²SCAN": -62, "r²SCAN": -67}}, "meV_per_%_of_strain_under_uniaxial_stress": {"[1 0 0]": {"HSE06": -59, "DD-r²SCAN": -59, "r²SCAN": -58}}}}, {"charge": 1, "net_spin_μB": 1, "structure_in_HSE06": {"point_group_within_0.04_Å": "1", "in_words": "One Al has 4 O at 1.81 to 2.01 Å and 1 N at 1.93 Å, and lies 0.49 Å from a site of Zr, which in the perfect crystal has 7 neighbours at a mean 2.16 Å. One N lies between the sites, with 1 O at 1.39 Å and 1 Al at 1.93 Å. A site of O, which in the perfect crystal has 3 neighbours at a mean 2.10 Å, is empty, with 1 Hf at 2.22 Å, 1 Zr at 2.33 Å and 1 Al at 2.46 Å from its middle. The host's other largest moves are O by 0.35 Å. The largest moments, in μB, are 0.71 on N and 0.12 on O.", "nearest_atoms_Å": ["Al -0.33 1.17 0.76", "N -0.31 -0.34 -0.44", "O -1.71 -0.32 -0.47", "O 1.10 1.91 1.60", "O -1.47 2.28 1.71", "O -0.77 -0.05 2.17", "O -1.19 2.16 -0.77", "Hf 0.05 -1.81 -2.23", "Zr 2.58 -1.83 0.49"]}, "Bader_charges_and_volumes_in_HSE06": "Al +2.57 e and 3.5 Å³; N -0.62 e and 12.8 Å³", "elastic_dipole_eV": {"HSE06": [1.0, 1.4, 2.9, -1.6, 0.5, 0.5], "DD-r²SCAN": [0.3, 1.0, 2.7, -1.5, 0.4, 0.6], "r²SCAN": [0.4, 1.3, 2.5, -1.5, 0.5, 0.7]}, "relaxation_volume_Å3": {"HSE06": 1.3, "DD-r²SCAN": 0.9, "r²SCAN": 1.1}, "relaxation_volume_with_the_Fermi_level_at_the_conduction_band_Å3": {"HSE06": 3.0, "DD-r²SCAN": 3.1, "r²SCAN": 3.1}, "slopes_of_the_formation_energy": {"meV_per_%_of_biaxial_strain": {"(0 0 1)": {"HSE06": -7, "DD-r²SCAN": 4, "r²SCAN": -2}}, "meV_per_%_of_strain_under_uniaxial_stress": {"[1 0 0]": {"HSE06": -1, "DD-r²SCAN": 5, "r²SCAN": 4}}}}, {"charge": -1, "net_spin_μB": 1, "structure_in_HSE06": {"point_group_within_0.04_Å": "1", "in_words": "One Al has 5 O at 1.92 to 2.06 Å and 1 N at 1.97 Å, and lies 0.30 Å from a site of Zr, which in the perfect crystal has 7 neighbours at a mean 2.16 Å. One N has 1 Al at 1.97 Å, 1 Hf at 2.23 Å and 1 Zr at 2.24 Å, and lies 0.23 Å from a site of O, which in the perfect crystal has 3 neighbours at a mean 2.10 Å. The largest moments, in μB, are 0.75 on N.", "nearest_atoms_Å": ["Al -0.50 0.72 0.43", "N 0.52 -0.71 -0.45", "O -0.87 -0.24 2.05", "O 0.97 1.71 1.37", "O -2.07 -0.21 -0.41", "O -1.57 2.07 1.49", "O -1.23 2.04 -0.98", "Hf 0.05 -1.86 -2.29", "Zr 2.31 -1.86 0.25"]}, "Bader_charges_and_volumes_in_HSE06": "Al +2.57 e and 3.6 Å³; N -1.40 e and 14.9 Å³", "elastic_dipole_eV": {"HSE06": [-1.1, -2.9, -0.6, -3.0, -3.9, 1.2], "DD-r²SCAN": [-1.7, -3.3, -0.7, -3.2, -4.2, 1.1], "r²SCAN": [-1.7, -3.1, -0.7, -3.0, -3.9, 1.2]}, "relaxation_volume_Å3": {"HSE06": -1.0, "DD-r²SCAN": -1.2, "r²SCAN": -1.3}, "relaxation_volume_with_the_Fermi_level_at_the_conduction_band_Å3": {"HSE06": -2.8, "DD-r²SCAN": -3.4, "r²SCAN": -3.4}, "slopes_of_the_formation_energy": {"meV_per_%_of_biaxial_strain": {"(0 0 1)": {"HSE06": 37, "DD-r²SCAN": 46, "r²SCAN": 44}}, "meV_per_%_of_strain_under_uniaxial_stress": {"[1 0 0]": {"HSE06": 2, "DD-r²SCAN": 6, "r²SCAN": 7}}}}], "levels": [{"transition": "(+3/+1)", "above_the_valence_band_eV": {"HSE06": 2.06, "DD-r²SCAN": 2.31, "r²SCAN": 1.19}, "growth_of_its_distance_from_the_valence_band_meV_per_GPa": {"HSE06": -3, "DD-r²SCAN": -1, "r²SCAN": -1}, "growth_of_its_distance_from_the_conduction_band_meV_per_GPa": {"HSE06": 14, "DD-r²SCAN": 14, "r²SCAN": 14}}, {"transition": "(+1/-1)", "above_the_valence_band_eV": {"HSE06": 2.43, "DD-r²SCAN": 2.69, "r²SCAN": 1.53}, "growth_of_its_distance_from_the_valence_band_meV_per_GPa": {"HSE06": -7, "DD-r²SCAN": -7, "r²SCAN": -7}, "growth_of_its_distance_from_the_conduction_band_meV_per_GPa": {"HSE06": 18, "DD-r²SCAN": 20, "r²SCAN": 20}}], "agreement_of_the_methods": "Each of the defect's volumes and slopes has 3 methods. Of the 12 that aren't close to zero, they agree on every sign, and their range is a median 14% of the largest size. They agree on the order of the charges' volumes.", "series_in_HSE06": {"hydrostatic_pressure": {"volume_change_%": [-1.5, 0.0, 1.5], "pressure_GPa": [3.38, 0.0, -3.06], "band_gap_eV": [5.668, 5.627, 5.598], "charge_+3": {"change_in_formation_energy_meV": [29, 0, -51], "the_same_at_the_conduction_band_meV": [153, 0, -137], "mean_distance_from_Al_to_its_4_nearest_O_Å": [1.83, 1.838, 1.845], "mean_distance_from_N_to_its_2_nearest_O_Å": [1.327, 1.328, 1.328]}, "charge_+1": {"change_in_formation_energy_meV": [18, 0, -36], "the_same_at_the_conduction_band_meV": [59, 0, -64], "mean_distance_from_Al_to_its_4_nearest_O_Å": [1.897, 1.898, 1.9], "mean_distance_from_N_to_its_1_nearest_O_Å": [1.393, 1.394, 1.396]}, "charge_-1": {"change_in_formation_energy_meV": [-26, 0, 16], "mean_distance_from_Al_to_its_5_nearest_O_Å": [1.996, 2.001, 2.006], "mean_distance_from_N_to_its_1_nearest_Al_Å": [1.953, 1.965, 1.976]}, "(+3/+1)_above_the_valence_band_eV": [2.059, 2.064, 2.072], "(+1/-1)_above_the_valence_band_eV": [2.407, 2.429, 2.454]}, "biaxial_strain_on_(0 0 1)": {"strain_%": [-2.0, -1.0, 0.0, 1.0, 2.0], "stress_GPa": [-10.21, -4.89, 0.0, 4.36, 8.01], "volume_change_per_unit_strain": 1.42, "band_gap_eV": [5.648, 5.638, 5.627, 5.625, 5.643], "rise_of_the_valence_top_beyond_its_mean_slope_meV": [0, -1, 0, -4, -19], "charge_+3": {"change_in_formation_energy_meV": [89, 52, 0, -83, -210], "the_same_at_the_conduction_band_meV": [153, 86, 0, -88, -161], "mean_distance_from_Al_to_its_4_nearest_O_Å": [1.832, 1.835, 1.838, 1.842, 1.848], "mean_distance_from_N_to_its_2_nearest_O_Å": [1.327, 1.328, 1.328, 1.328, 1.328]}, "charge_+1": {"change_in_formation_energy_meV": [-37, -6, 0, -23, -77], "the_same_at_the_conduction_band_meV": [-15, 5, 0, -24, -61], "mean_distance_from_Al_to_its_4_nearest_O_Å": [1.903, 1.9, 1.898, 1.895, 1.892], "mean_distance_from_N_to_its_1_nearest_O_Å": [1.39, 1.392, 1.394, 1.397, 1.4]}, "charge_-1": {"change_in_formation_energy_meV": [-143, -54, 0, 22, 14], "mean_distance_from_Al_to_its_5_nearest_O_Å": [1.999, 1.999, 2.001, 2.003, 2.005], "mean_distance_from_N_to_its_1_nearest_Al_Å": [1.932, 1.949, 1.965, 1.979, 1.99]}, "(+3/+1)_above_the_valence_band_eV": [2.002, 2.035, 2.064, 2.095, 2.131], "(+1/-1)_above_the_valence_band_eV": [2.376, 2.405, 2.429, 2.451, 2.474]}, "uniaxial_stress_along_[1 0 0]": {"strain_%": [-1.0, 0.0, 1.0], "stress_GPa": [-3.24, 0.0, 2.98], "volume_change_per_unit_strain": 0.55, "band_gap_eV": [5.607, 5.627, 5.648], "charge_+3": {"change_in_formation_energy_meV": [60, 0, -55], "the_same_at_the_conduction_band_meV": [1, 0, 9], "mean_distance_from_Al_to_its_4_nearest_O_Å": [1.832, 1.838, 1.843], "mean_distance_from_N_to_its_2_nearest_O_Å": [1.327, 1.328, 1.329]}, "charge_+1": {"change_in_formation_energy_meV": [-4, 0, -7], "the_same_at_the_conduction_band_meV": [-23, 0, 15], "mean_distance_from_Al_to_its_4_nearest_O_Å": [1.899, 1.898, 1.896], "mean_distance_from_N_to_its_1_nearest_O_Å": [1.393, 1.394, 1.396]}, "charge_-1": {"change_in_formation_energy_meV": [-10, 0, -5], "mean_distance_from_Al_to_its_5_nearest_O_Å": [2.002, 2.001, 1.999], "mean_distance_from_N_to_its_1_nearest_Al_Å": [1.962, 1.965, 1.967]}, "(+3/+1)_above_the_valence_band_eV": [2.033, 2.064, 2.089], "(+1/-1)_above_the_valence_band_eV": [2.425, 2.429, 2.43]}}, "run_times": ["HSE06 relaxation and search for lower states of the perfect supercell, in the DFT code (144 atoms): 38 s on one H100.", "HSE06 relaxation and search for lower states, in the DFT code, 3 runs (144 atoms): 39 to 44 s each on one H100.", "HSE06 relaxations and searches for lower states under strain of the perfect supercell, in the DFT code, 2 runs (144 atoms): 71 to 140 s each on one H200.", "HSE06 relaxations and searches for lower states under strain of the perfect supercell, in the DFT code (144 atoms): 72 s on one H100.", "HSE06 relaxations and searches for lower states under strain, in the DFT code, 3 runs (144 atoms): 228 to 266 s each on one H100.", "DD-r²SCAN relaxation and search for lower states of the perfect supercell, in the DFT code (144 atoms): 51 s on one H100.", "DD-r²SCAN relaxation and search for lower states, in the DFT code, 3 runs (144 atoms): 53 to 69 s each on one H100.", "r²SCAN relaxation and search for lower states of the perfect supercell, in the DFT code (144 atoms): 185 s on 8 vCPUs (AMD EPYC).", "r²SCAN relaxation and search for lower states, in the DFT code, 3 runs (144 atoms): 338 to 529 s each on 8 vCPUs (AMD EPYC, Intel Xeon)."]}